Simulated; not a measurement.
{"formula": "Sr2Ir3Al9", "space_group": "Cmcm", "property": "orbital make-up of the electronic states", "method": {"name": "r²SCAN, with Löwdin's projections of the states", "program": "our DFT code", "known_error": "In our tests on 61 crystals, our DFT code and VASP agreed within 0.05 eV on a centre and 1 point on a share nine times in ten, but another choice of orbitals often changes a share by 10 to 60% of itself, and typically moves a centre by 0.1 eV, or by 0.3 for an early metal's d and 0.7 for a metal's p."}, "notes": ["Our DFT code projects the states on free atoms' orbitals, made orthogonal by Löwdin's method, and our own script averages over energy, so counts and shares are approximate.", "A shell's centre is the mean energy of the middle 80% of its filled states, over all its element's atoms, and its marks are the means around their 10% and 90% points. Its count includes its share of the bonds, so a formally empty shell has one too.", "Energies are from the Fermi level, and states are counted down to −12 eV, or −17 for Al 3p. A shell may have gaps between its marks, so its centre is a mean and needn't be a level. Weight in a distant band can pull a mark far out, and the centre too.", "Densities of states are of both spins, and are converged to about 5%, except beside narrow peaks and in dips. Those at the Fermi level are averaged over about 0.1 eV, so beside a steep edge they take in its tail.", "The rest of the states lies in shells that aren't named, such as most elements' outer s, or in no orbital, as between the atoms. Most metals' empty p shells aren't projected on, so their neighbours' counts and shares take in part of that weight.", "The empty d shell of Sr is projected on for the shares, and not for the counts.", "The d shell of Sr is wide enough to take in part of the neighbours' states, so its weight at the Fermi level can be too high.", "These states are calculated without spin–orbit coupling, which would split Ir 5d."], "structure": {"cell": {"a": 13.148, "b": 7.753, "c": 9.725}, "sites": [["Sr", "8g", 0.1524, 0.1806, 0.25], ["Ir", "4a", 0, 0, 0], ["Ir", "8e", 0.3325, 0, 0], ["Al", "4c", 0, 0.8729, 0.25], ["Al", "8f", 0, 0.3309, -0.0005], ["Al", "8g", 0.1119, 0.5779, 0.25], ["Al", "16h", 0.1701, 0.1621, 0.5703]], "relaxed_in": "r²SCAN", "starting_structure": "a guess, made by putting other elements into another crystal's structure, and relaxing or resizing it with learned potentials"}, "values": {"filled_shells": {"Ir 5d": {"electrons_per_atom": 8.2, "centre_eV": -3.04, "lower_mark_eV": -4.9, "upper_mark_eV": -1.4}, "Al 3p": {"electrons_per_atom": 2.2, "centre_eV": -3.4, "lower_mark_eV": -7.6, "upper_mark_eV": -0.6}}, "states_at_the_fermi_level_per_eV_per_atom": 0.28, "mean_states_per_eV_per_atom_in_ranges_from_the_fermi_level": {"−1.5 to 0 eV": 0.46, "−0.3 to 0 eV": 0.32, "0 to 0.3 eV": 0.24, "0 to 1.5 eV": 0.19}, "shares_at_the_fermi_level_percent": {"Al 3p": 51, "Ir 5d": 19, "Sr 4d": 18, "the rest": 12}, "states_at_the_fermi_level_per_eV_per_atom_of_its_element": {"Sr 4d": 0.36, "Ir 5d": 0.25, "Al 3p": 0.22}}, "ground_state": {"method": "r²SCAN", "program": "our DFT code", "energy_above_hull_meV_per_atom": 0, "magnetic_order": "none"}, "notes_on_the_results": {"notes": ["Within 1.5 eV of the Fermi level the density of states, per eV and atom and averaged over about 0.1 eV, is highest (0.56) at −1.35 eV. Within 1.5 eV of the Fermi level it is lowest (0.095) at +1.45 eV."]}, "run_times": {"this_property": ["Our DFT code, r²SCAN single point with density of states, 2 runs (28 atoms, 144 k-points, 700-point k-mesh for the density of states): 55 to 65 s each on 16 vCPUs (AMD EPYC).", "Of these, the runs added for the analysis of the shells (methods run: r²SCAN) used 15 vCPU-minutes.", "Of these, the runs added for the analysis of the Fermi level (methods run: r²SCAN) used 17 vCPU-minutes.", "A calculation may also rest on runs that weren't added for it."]}}